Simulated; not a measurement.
{"formula": "EuB8O11(OH)4", "space_group": "P2_1", "property": "magnetic ground state among collinear orders", "method": {"name": "r²SCAN", "program": "dft", "known_error": "On compounds whose moments are Eu's in our tests, it told rightly whether a magnet has a net moment or is an antiferromagnet in 40 of 65, gave a net moment to 25 of the 51 antiferromagnets, and gave moments to all 6 that have no magnetic order. Its competing phases and elements may have used any of our builds. Put on one zero, their energies agreed within 0.13 meV per atom in nine of ten, but about one magnetic run in fifty ended in another state."}, "notes": ["The moments are spins alone, and a site's is that within a sphere whose radius is about 0.4 of its atom's shortest bond.", "r²SCAN can make the volume of a compound of divalent Eu 5% too small.", "r²SCAN puts europium's filled 4f states too high, so the real gap may be much wider than r²SCAN's."], "caution": "Some of these results are doubtful; see the notes after them.", "values": {"magnetic_order": "ferromagnetic", "kind_of_order_is_decided_in_this_method": false, "net_moment_μB_per_formula_unit": 7.0, "magnetisation_T": 0.28, "site_moments_μB": {"Eu": 6.81}, "list_of_orders": [{"order": "parallel spins", "energy_meV_per_magnetic_atom": 0}, {"order": "spins opposed in none of the Eu–Eu pairs at 6.62 Å, all at 6.70 Å and none at 7.30 Å", "energy_meV_per_magnetic_atom": 0.0}, {"order": "spins opposed in none of the Eu–Eu pairs at 6.62 Å, none at 6.70 Å and all at 7.30 Å", "energy_meV_per_magnetic_atom": 0.1}, {"order": "spins opposed in all of the Eu–Eu pairs at 6.62 Å, none at 6.70 Å and all at 7.30 Å", "energy_meV_per_magnetic_atom": 0.1}]}, "structure": {"cell": {"a": 7.615, "b": 8.199, "c": 9.896, "beta": 108.17}, "sites": [["Eu", "2a", 0.1207, 0.0081, 0.2816], ["H", "2a", 0.3148, 0.4658, 0.9015], ["H", "2a", 0.3879, 0.9906, 0.108], ["H", "2a", 0.3909, 0.9277, 0.5756], ["H", "2a", 0.3617, 0.4567, 0.1764], ["B", "2a", 0.0084, 0.6738, 0.4838], ["B", "2a", 0.0357, 0.6632, 0.022], ["B", "2a", 0.1047, 0.9147, 0.9078], ["B", "2a", 0.1073, 0.9139, 0.6479], ["B", "2a", 0.1173, 0.6151, 0.2811], ["B", "2a", 0.3992, 0.9129, 0.8522], ["B", "2a", 0.385, 0.5049, 0.7255], ["B", "2a", 0.3915, 0.5011, 0.4745], ["O", "2a", 0.0096, 0.7615, 0.6011], ["O", "2a", 0.0354, 0.9879, 0.7606], ["O", "2a", 0.0329, 0.7507, 0.9044], ["O", "2a", 0.0478, 0.0141, 0.0069], ["O", "2a", 0.0823, 0.0277, 0.5317], ["O", "2a", 0.0828, 0.7275, 0.3832], ["O", "2a", 0.1144, 0.7141, 0.1584], ["O", "2a", 0.2611, 0.4744, 0.7983], ["O", "2a", 0.3074, 0.9163, 0.9503], ["O", "2a", 0.3075, 0.8878, 0.7117], ["O", "2a", 0.2947, 0.5316, 0.3362], ["O", "2a", 0.3119, 0.5188, 0.5808], ["O", "2a", 0.4297, 0.947, 0.4905], ["O", "2a", 0.4292, 0.0223, 0.2103], ["O", "2a", 0.4131, 0.4373, 0.099]], "relaxed_in": "r²SCAN", "starting_structure": "a guess, made by putting other elements into another crystal's structure, and relaxing or resizing it with learned potentials"}, "ground_state": {"method": "r²SCAN", "program": "dft", "energy_above_hull_meV_per_atom": 0}, "notes_on_the_results": {"notes": ["By their coarse meshes of k-points, the list's energies can be several meV off.", "The lowest orders that were compared lie within 1 meV per magnetic atom of each other, so in this method the crystal would order only below about 10 K, if at all, unless other pairs of spins couple more strongly.", "The magnetic order is undecided, since the lowest states are too close to rank with confidence. One of them has opposed spins and no net moment, and the values are for another.", "This is the lowest state found from nine collinear starts. The list's distances and energies, per Eu, are from rougher runs with fewer k-points, on the structure relaxed from parallel spins. The list leaves out further states, from +0.1 up."]}}